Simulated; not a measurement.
{"series": "Core-level shifts of Ca in rhombohedral LaAlO₃", "what_changes": "its site, its partner and the charge", "about": "These values are gathered from the members' own records, and the series may have further members that aren't given here. A pair of members is compared in the methods that have both. The methods disagree on it if two put it in opposite orders, each by more than any stated margin, and it's otherwise too close to tell if one is within that margin. Signs are counted likewise. A percentage is null where the mean size is within the margin. Agreement between methods doesn't show that they're right.", "quantities": [{"quantity": "its Ca 2p shift, against the line of Ca_La(-1) in the same crystal, in eV", "methods_and_checks": ["Each is a ΔSCF shift in VASP, with a whole core hole, on r²SCAN's structure in a cell of 160 sites, and is positive for a higher binding energy. A small v is a vacancy. This method missed its lab check: r²SCAN's shifts of hosts' atoms were a mean 56% off those measured for the same bonds at surfaces, at interfaces and in films, mostly too large at charged defects and too small at neutral ones, and its shifts of guests were 89% off. That of Si–H in silicon had the wrong sign, and no metal's line was checked."], "members": [{"member": "Ca_La–F_O(0)", "note": "The Ca has 1 F at 2.51 Å, 11 O at 2.52 to 2.87 Å and 2 Al at 3.15 Å. A list of an atom's neighbours stops at twelve or fourteen, and may skip mere contacts, so more atoms can lie within its range of lengths.", "r²SCAN": 0.27, "HSE06": 0.28, "PBEsol": 0.26}, {"member": "Ca_La–H_i(0)", "note": "The Ca has 1 H at 2.26 Å, 11 O at 2.42 to 2.98 Å and 2 Al at 3.05 to 3.06 Å.", "r²SCAN": -0.08, "HSE06": -0.08, "PBEsol": -0.07}, {"member": "Ca_La–Hf_Al(0)", "note": "The Ca has 12 O at 2.45 to 3.06 Å and 1 Al at 3.11 Å.", "r²SCAN": 0.13, "HSE06": 0.13, "PBEsol": 0.11}, {"member": "Ca_La–Mg_Al(0)", "note": "The Ca has 10 O at 2.32 to 2.93 Å.", "r²SCAN": -0.27, "HSE06": -0.28, "PBEsol": -0.25}, {"member": "Ca_La–N_O(+2)", "note": "The Ca has 1 N at 2.29 Å, 9 O at 2.34 to 2.87 Å and 1 Al at 2.88 Å.", "r²SCAN": -0.57, "HSE06": -0.58, "PBEsol": -0.51}, {"member": "Ca_La–Si_Al(0)", "note": "The Ca has 12 O at 2.49 to 2.88 Å.", "r²SCAN": 0.11, "HSE06": 0.11, "PBEsol": 0.11}, {"member": "Ca_La–v_O(+1)", "note": "The Ca has 11 O at 2.44 to 2.87 Å and 2 Al at 3.12 to 3.13 Å.", "r²SCAN": 0.21, "HSE06": 0.22, "PBEsol": 0.21}], "agreement": {"margin": 0.1, "all methods": {"on_each_member's_sign": {"agree": 6, "disagree": 0, "too_close_to_tell": 1}, "on_each_pair's_order": {"agree": 17, "disagree": 0, "too_close_to_tell": 4}}, "HSE06 against r²SCAN": {"on_each_member's_sign": {"agree": 6, "disagree": 0, "too_close_to_tell": 1}, "on_each_pair's_order": {"agree": 17, "disagree": 0, "too_close_to_tell": 4}, "mean_difference": 0.0, "mean_absolute_difference_as_percent_of_the_mean_size": 2.4, "mean_absolute_difference_in_changes_between_members_as_percent_of_their_mean_size": 2.7}, "PBEsol against r²SCAN": {"on_each_member's_sign": {"agree": 6, "disagree": 0, "too_close_to_tell": 1}, "on_each_pair's_order": {"agree": 17, "disagree": 0, "too_close_to_tell": 4}, "mean_difference": 0.00857, "mean_absolute_difference_as_percent_of_the_mean_size": 7.3, "mean_absolute_difference_in_changes_between_members_as_percent_of_their_mean_size": 8.4}}}]}